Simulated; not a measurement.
{"film": "amorphous Ga–Zn oxide (Ga:Zn = 1:5)", "defect": "one added F", "series": "Added F atoms in amorphous Ga–Zn oxide (Ga:Zn = 1:5), from site to site", "method": "Plane-wave PAW DFT in our DFT code, at the one k-point (¼, ¼, ¼) and at the film's own fixed lattice. r²SCAN found the structures, with the middle of a smooth cutoff at 330 eV in the searches and then at 540 eV. HSE06, DD-PBE0 and HISS are single points at those structures, at 510 eV. DD-PBE0 has 1/ε∞ = 0.288 of exact exchange, by the film's calculated ε∞, and HISS is a double range-separated hybrid. An even number of electrons was relaxed without spin, and then tested for a lower magnetic state in r²SCAN, but not in the hybrids. \"HSE06, relaxed\" is no single point, but has each structure converged again in HSE06. At each charge DFT relaxed starting structures about the site. Where a first round of those gave a form of the wanted sort, with an even number of electrons, a learned potential proposed more. The lowest form of that sort was taken, which needn't be the lowest in the cell. Where hops were searched, it then settled, step by step, into any lower minimum that it reaches with its charge kept, either over less than 0.2 eV or, if that minimum is no hop away, by a way no higher than its lowest hop. The film wasn't annealed about it. Only the ion F⁻ was searched, between the film's atoms or in the place of an O that it pushes out. The first starts lay within about 3.5 Å of the chosen O, and were followed wherever they relaxed to. A hop moves the defect by over 1.5 Å, or changes which anions are bonded to each other. It keeps its charge all the way, and in r²SCAN has a barrier back of at least 0.15 eV. Ways on which the charge leaves for a band weren't aimed at, and don't count. A move of under 2.5 Å counts only if the ion both loses a metal and gains one. Changing places with an O was hardly searched. A hop may only cross the void that it's in, and leaving that can take several times as much, so the lowest doesn't show how mobile it is. A hop's barrier is r²SCAN's highest saddle over the start, with no zero-point energy or correction for images. Where it has several, those within 0.1 eV of that one were tested too, and some lower ones, as where its prefactor is large. Its rate adds the waiting time over any of them that lengthens the wait by a quarter or more in some method. An untested one may still be the slowest. A rate is along that one way, and counts no time in any minimum but the start. A hop's end may fall further. A single hop may be undone, so these aren't the activation energies of diffusion. Climbing-image nudged elastic bands (NEBs) ran towards the likeliest neighbouring minima. A saddle was sought at each hump, and any that converged was relaxed down both sides, until saddles, or NEBs with no hump, joined the two ends, or a few rounds had run. The lowest hops found are given, with each sort of end in turn. Rates are from harmonic transition-state theory with quantum modes and no thermal expansion, times Skodje and Truhlar's tunnelling factor for a parabolic barrier. A prefactor is one saddle's rate divided by exp(−barrier/kT), so it includes the zero-point energy, which the barrier leaves out. Every method's rate has r²SCAN's prefactor, in which any other mode within 15 cm⁻¹ of zero counts as 15. The modes are the whole cell's, at the lower cutoff. Structures and charges are r²SCAN's. A way that was still unjoined after a few rounds of NEBs was dropped, unless those put it under every joined hop, in which case more were run. In, Ga and Zn count as bonded to O, F or N within 2.65, 2.35 and 2.5 Å, and to Cl within 0.35 more. Two anions are bonded within 2.1 Å, or 2.3 with Cl. A metal's count of O leaves out an added O₂. Its bond to O is broken or made if it passes that length by 0.15 Å on both sides.", "film's_making": "The film is modelled by 7 cubic, periodic and stoichiometric cells of 150 atoms, with no surface and no hydrogen of their own. A learned potential cooled each from a melt, at 30 K/ps from 1,900 to 700 K, at no pressure. Most compositions were cooled more slowly, but those like this one then tend to crystallise. 1 more of this film's cells was dropped for beginning to crystallise. r²SCAN relaxed the cells to zero pressure, though a cube keeps a shear stress of about 1 GPa, and aged them: it put a vacancy (neutral, and +2) or a proton at each O, or a hydride beside each metal atom, relaxed, undid that and relaxed again, and kept any form that was over 0.04 eV lower with no O–O or metal–metal bond. A wider search can still find lower ones. A sputtered or ALD film isn't made so, and its structure may differ.", "known_errors": "At 14 sites of seven such defects in two compositions, r²SCAN's search was repeated with about twice the starts and paths. Two, of F and Cl in an O's place, found lower starts and hadn't ended. Of the others' 14 lowest barriers, eight stayed within 0.05 eV, and six fell, by 3 to 23%, so a lower hop is often missed. Converged again in cells four times as large, in r²SCAN at the lower cutoff, 13 barriers moved by 0.06 eV (root mean square; 4% of their mean), and one of them by about 20%. Another, which moves 26 atoms, didn't converge there. At the same structures, 94 r²SCAN barriers, none of them O₂'s, differed in VASP by 0.05 eV (root mean square; 4% of their mean), and the oxide ion's by 9%. Against the RPA at the same structures, 131 barriers of F, Cl, N₂ and the oxide ion differed by 8% in r²SCAN, 4% in HSE06, 5% in DD-PBE0 and 14% in HISS (root mean squares, over their mean of 1.3 eV). These defects' prefactors weren't tested, and nor was the harmonic approximation.", "lab_check": "We know of no measured barrier or rate that is surely this defect's, so these values are unchecked.", "cell": {"atoms": "Ga12 Zn60 O78", "side_Å": 12.43, "film's_density_g/cm³": 5.27}, "site": "cell 1, site 76, an O that was chosen at random, apart from its cell's others", "charges": [{"charge": "−1", "start": {"it_is": "a fluoride ion", "its_anions": [{"atom": "F", "its_metals_(and_how_many_O_each_has)": "Zn at 1.98 Å (3 O), Zn at 2.14 Å (4 O), Zn at 2.49 Å (4 O)", "Bader_charge_e": -0.81}]}, "search": "21 relaxations at neighbouring places, 24 NEBs and 30 saddles, some of which may be the same", "hops": [{"hop": "F moves to another place", "its_move_Å": 2.84, "its_metals": {"kept": "Zn", "lost": "Zn2", "gained": "Zn2"}, "saddles_on_the_way": 1, "film's_change": {"furthest_move": "F by 2.84 Å", "move_over_0.5_Å": "1 F and 1 Zn", "bonds_broken": "1 Zn–O", "bonds_made": "1 Zn–O"}, "saddle": {"its_unstable_mode_moves_most": "F", "its_anions": [{"atom": "F", "its_metals_(and_how_many_O_each_has)": "Zn at 1.94 Å (4 O), Zn at 2.00 Å (4 O)", "Bader_charge_e": -0.8}], "atoms_within_3.5_Å_of_the_moving_F_xyz": "F 0.00 0.00 0.00; Zn -1.77 -0.54 -0.59; Zn 1.53 0.08 1.28; O 2.49 0.53 -0.43; O 0.06 0.46 2.67; O -0.68 -1.73 -1.99; O -2.53 0.35 1.02; Zn 1.57 1.41 -1.99; Zn -1.64 -0.41 2.52; Zn -0.17 2.26 2.06; Zn 0.94 -2.60 -1.54; O -0.14 1.25 -2.95", "imaginary_wavenumber_cm⁻¹": 86}, "end": {"it_is": "a fluoride ion", "its_anions": [{"atom": "F", "its_metals_(and_how_many_O_each_has)": "Zn at 2.13 Å (4 O), Zn at 2.22 Å (4 O), Zn at 2.44 Å (4 O)", "Bader_charge_e": -0.82}]}, "end_over_the_start_eV": {"r²SCAN": 0.23, "HSE06": 0.27, "DD-PBE0": 0.27, "HISS": 0.32, "HSE06, relaxed": 0.27}, "barrier_eV": {"r²SCAN": 0.46, "HSE06": 0.47, "DD-PBE0": 0.47, "HISS": 0.48, "HSE06, relaxed": 0.47}, "barrier's_range_across_methods": {"eV": 0.02, "percent_of_their_mean": 4}, "zero-point_change_eV": 0.0, "rates": {"100 °C": {"prefactor_THz": 3.6, "log10_of_the_rate_per_second": {"r²SCAN": 6.3, "HSE06": 6.2, "DD-PBE0": 6.3, "HISS": 6.0, "HSE06, relaxed": 6.2}, "range_in_decades": 0.3}, "250 °C": {"prefactor_THz": 3.7, "log10_of_the_rate_per_second": {"r²SCAN": 8.1, "HSE06": 8.1, "DD-PBE0": 8.1, "HISS": 7.9, "HSE06, relaxed": 8.0}, "range_in_decades": 0.2}, "400 °C": {"prefactor_THz": 3.7, "log10_of_the_rate_per_second": {"r²SCAN": 9.1, "HSE06": 9.1, "DD-PBE0": 9.1, "HISS": 9.0, "HSE06, relaxed": 9.0}, "range_in_decades": 0.2}}}, {"hop": "F moves to another place", "its_move_Å": 2.29, "its_metals": {"kept": "none", "lost": "Zn3", "gained": "Zn2"}, "saddles_on_the_way": 3, "at_the_highest": "a rearrangement on the way", "film's_change": {"furthest_move": "F by 2.29 Å", "move_over_0.5_Å": "1 F, 2 O and 4 Zn", "bonds_broken": "5 Zn–O", "bonds_made": "4 Zn–O"}, "saddle": {"its_unstable_mode_moves_most": "Zn", "its_anions": [{"atom": "F", "its_metals_(and_how_many_O_each_has)": "Zn at 1.94 Å (4 O), Zn at 2.37 Å (4 O)", "Bader_charge_e": -0.8}], "atoms_within_3.5_Å_of_the_moving_F_xyz": "F 0.00 0.00 0.00; Zn -0.48 -0.87 1.66; Zn 1.12 0.65 -1.98; Zn 1.64 -2.00 -0.38; O 2.43 -0.43 -1.03; O -1.67 0.88 1.96; O -1.60 -1.50 -1.92; O 1.04 -2.49 1.32; O -0.41 1.75 -2.42; Zn -1.81 0.28 -2.50; Zn 1.27 1.08 2.75; Zn -3.13 0.79 0.58; O 0.76 -0.67 3.23; O -2.98 1.29 -1.23; Zn -1.61 2.81 -1.26", "imaginary_wavenumber_cm⁻¹": 68}, "end": {"it_is": "a fluoride ion", "its_anions": [{"atom": "F", "its_metals_(and_how_many_O_each_has)": "Zn at 1.93 Å (3 O), Zn at 2.03 Å (3 O)", "Bader_charge_e": -0.79}]}, "end_over_the_start_eV": {"r²SCAN": 0.18, "HSE06": 0.16, "DD-PBE0": 0.15, "HISS": 0.08, "HSE06, relaxed": 0.17}, "barrier_eV": {"r²SCAN": 0.46, "HSE06": 0.47, "DD-PBE0": 0.47, "HSE06, relaxed": 0.47}, "barrier's_range_across_methods": {"eV": 0.01, "percent_of_their_mean": 2}, "zero-point_change_eV": 0.01, "other_saddles_that_slow_it": [{"over_r²SCAN's_highest_eV": {"r²SCAN": -0.01, "HSE06": 0.01, "DD-PBE0": 0.03, "HISS": 0.09}, "imaginary_wavenumber_cm⁻¹": 109, "zero-point_change_eV": -0.02, "prefactor_THz": {"100 °C": 6.7, "250 °C": 6.2, "400 °C": 6.0}}, {"over_r²SCAN's_highest_eV": {"r²SCAN": -0.03, "HSE06": -0.01, "DD-PBE0": 0.0, "HISS": 0.07}, "imaginary_wavenumber_cm⁻¹": 34, "zero-point_change_eV": -0.01, "prefactor_THz": {"100 °C": 1.9, "250 °C": 1.8, "400 °C": 1.7}}], "rates": {"100 °C": {"prefactor_THz": 1.4, "log10_of_the_rate_per_second": {"r²SCAN": 5.7, "HSE06": 5.5, "DD-PBE0": 5.5, "HISS": 4.9, "HSE06, relaxed": 5.5}, "range_in_decades": 0.8}, "250 °C": {"prefactor_THz": 1.5, "log10_of_the_rate_per_second": {"r²SCAN": 7.5, "HSE06": 7.4, "DD-PBE0": 7.3, "HISS": 6.9, "HSE06, relaxed": 7.3}, "range_in_decades": 0.6}, "400 °C": {"prefactor_THz": 1.6, "log10_of_the_rate_per_second": {"r²SCAN": 8.5, "HSE06": 8.4, "DD-PBE0": 8.3, "HISS": 8.0, "HSE06, relaxed": 8.3}, "range_in_decades": 0.5}}, "notes": ["Its rates count the other saddles given too, while the barrier and the prefactor beside them are those of r²SCAN's highest alone. A height over it is from single points at both saddles, as the search left them, with spin tested only at a narrow gap. Relaxed HSE06 takes HSE06's."]}], "barriers_of_the_other_hops_that_were_found,_in_r²SCAN_at_the_lower_cutoff_eV": [1.18, 1.61]}], "note_on_the_runs": "A run of rough relaxations has up to four, with the time of all and the steps of the longest.", "run_times": ["rough r²SCAN relaxations of a search, in our DFT code, 6 runs (151 atoms): 175 to 617 s each on 4 vCPUs (AMD EPYC, Intel Xeon).", "rough r²SCAN bands, with their saddles and descents, in our DFT code, 24 runs (151 atoms): 168 to 6,397 s each on 4 vCPUs (AMD EPYC, AMD EPYC 9755, Intel Xeon).", "r²SCAN saddle search and single point, in our DFT code, 2 runs (151 atoms): 281 to 291 s each on 8 vCPUs (AMD EPYC 9755).", "single points in HSE06, DD-PBE0, HISS, with the search for lower states, in our DFT code, 4 runs (151 atoms): 38 to 52 s each on one H100.", "HSE06 saddle search and single point, in our DFT code, 2 runs (151 atoms): 22 to 29 s each on one H100.", "r²SCAN relaxation and single point, in our DFT code, 2 runs (151 atoms): 204 to 235 s each on 8 vCPUs (AMD EPYC 9755).", "HSE06 relaxation and single point, in our DFT code, 2 runs (151 atoms): 21 to 25 s each on one H100.", "the whole cell's rough r²SCAN force constants, by finite differences, in our DFT code, 5 runs (151 atoms): 146 to 185 s each on one H100.", "single points in r²SCAN, HSE06, DD-PBE0, HISS, with the search for lower states, in our DFT code, 3 runs (151 atoms): 38 to 39 s each on one H100."]}